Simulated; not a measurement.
{"formula": "FrK2Ho(PO4)2", "space_group": "P-3m1", "property": "effective masses", "method": {"name": "r²SCAN without spin–orbit coupling or phonons, as the bare bands' conductivity masses, averaged over each edge's carriers at 300 K", "program": "Our DFT code and BoltzTraP2 26.3.1"}, "notes": ["A carrier's mass is the harmonic mean over directions.", "The distance to the next band is the least at one k-point, among the states within 0.1 eV of the edge.", "Real 4f levels, which are left out, can lie within the gap, and then take the place of a band edge.", "The remaining notes are on the crystal's structure and ground state.", "Nearly all the compounds of Fr from which the hull is built are copies of like elements' compounds, so a missing competing phase is likelier than usual.", "Ho is calculated as trivalent, with its 4f electrons held in the core, so their moment and levels are left out. Its PAW file is pslibrary's, regenerated with an added f projector that was set by agreement with VASP.", "The gap in r²SCAN is usually too narrow, but the 4f levels that are left out, above all Pr's and Tb's, can really lie inside a wide gap, and make the real one narrower still.", "The ground state's values with spin–orbit coupling are our DFT code's without it, plus the changes that VASP finds in r²SCAN, since our DFT code can't add it with our PAW files that hold 4f electrons in the core."], "caution": "Some of these results are doubtful; see the notes after them.", "values": {"electron_mass_mₑ": 0.44, "electron_density_of_states_mass_mₑ": 0.43, "effective_density_of_conduction_states_at_300_K_per_cm3": 7.2e+18, "conduction_bottom_at": "Γ", "distance_to_the_next_conduction_band_eV": 0.44, "hole_mass_mₑ": 5.5, "hole_masses_by_direction_mₑ": {"in the ab plane": 6.9, "along c": 4.0}, "hole_density_of_states_mass_mₑ": 11, "effective_density_of_valence_states_at_300_K_per_cm3": 8.6e+20, "valence_top_at": "A", "distance_to_the_next_valence_band_eV": 0.0}, "structure": {"cell": {"a": 5.659, "c": 8.051}, "sites": [["Fr", "1a", 0, 0, 0], ["K", "2d", "1/3", "2/3", 0.251], ["Ho", "1b", 0, 0, 0.5], ["P", "2d", "1/3", "2/3", 0.7276], ["O", "2d", "1/3", "2/3", 0.9156], ["O", "6i", 0.1851, 0.8149, 0.6597]], "relaxed_in": "r²SCAN", "starting_structure": "a guess, made by putting other elements into another crystal's structure, with its cell estimated from like compounds, by learned potentials and a fit to DFT's volumes"}, "ground_state": {"method": "r²SCAN", "program": "our DFT code", "energy_above_hull_meV_per_atom": 0, "magnetic_order_without_4f_moments": "none"}, "notes_on_the_results": {"notes": ["Two bands meet at the valence top, to within 5 meV."], "on_the_method": {"known_error": "We have no test on bands as narrow as its holes', whose masses depend strongly on the functional, and whose real carriers often hop as small polarons."}}, "run_times": {"this_property": ["Our DFT code, r²SCAN single point with band energies (14 atoms, 48 k-points, bands at 38 k-points): 20 s on 4 vCPUs (Intel Xeon).", "Our DFT code, r²SCAN single point with band energies, 4 runs (14 atoms, 48 k-points): from 12 s (bands at 106 k-points) to 32 s (bands at 320 k-points) on 16 vCPUs (Intel Xeon), summing to 90 s.", "BoltzTraP2, band interpolation and Boltzmann transport (14 atoms, 7 bands, 337 irreducible k-points): 4 s on 4 vCPUs (AMD EPYC).", "Together these used 26 vCPU-minutes."]}}